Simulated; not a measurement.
{"material": "P-3m1 Pr₂O₃(0001) on Pmc2₁ ScAlN₂(010) [wurtzite (10-10)]", "family": "junctions of semiconductors and insulators", "design": {"substrate": "ScAlN2", "film": "Pr2O3", "fit": 1}, "method": "One abrupt interface between two stoichiometric slabs in vacuum, at 0 K, with the film strained to the substrate. Indices are on the axes of each space group's standard setting. Each crystal was relaxed beforehand in r²SCAN+rVV10 in VASP. The learned potential PET-MAD ranked its faces and endings, and with D3 chose the arrangement, and but for magnetic metals and some other magnets set the film's thinning and inner displacements and each slab's far face, which DFT holds as they are. r²SCAN+rVV10 in our DFT code (PAW, 480 eV, dipole correction) relaxed up to 6 Å on each side of the interface, and the same atoms of each slab alone, for up to three pairs of endings. The values are those of the pair with the highest work of separation less the cost of its two cuts, which is the potential's less what the bare slabs gain in DFT. Band edges are those of the unstrained bulk crystals in HSE06, plus any spin–orbit shift from r²SCAN in VASP, lined up by the atoms' potentials in each slab's middle, and followed to the interface along any field there.", "check_against_measurements": {"summary": "The valence offsets were compared with published measurements on 103 pairs, whatever face was measured, and the conduction offsets on 40, many of them derived from measured gaps. They were 0.91 and 0.93 eV off (root mean square). Half of the valence offsets were within 0.38 eV, but 19 missed by over 1 eV, and the worst by 3.9 eV. Sorted afterwards, those with a face that is said to be made neutral by a partly filled plane, or with a warning of a field, did no better than predicting no change, and those with a gap of over 6 eV were about 1.2 eV off. The work and the dipole are unchecked. About a fifth of the library was added after this comparison: most of its magnets, ordered alloys and semimetals, every crystal of over 24 atoms, and those with Pr, Nd or a noble gas.", "properties": {"valence offset": {"bar": "missed, with a mean error in a change of 0.92 eV, against a bar of 0.35 and 1.76 for predicting no change", "least_change_taken_as_resolved": "0.95 eV"}, "conduction offset": {"bar": "missed, with a mean error in a change of 0.70 eV, against a bar of 0.35 and 1.42 for predicting no change", "least_change_taken_as_resolved": "0.95 eV"}}}, "warnings": ["Under this face, ScAlN₂'s ordered cell has planes with unlike shares of Sc and Al, where a random alloy's are alike. So its bare levels and the values belong to this ordering and ending, and needn't be the alloy's.", "The 4f electrons of Pr are held in the core, as for a trivalent atom, by pslibrary's PAW files with an added f projector that was set by agreement with VASP.", "ScAlN₂ is a small ordered cell, which stands for a crystal whose mixed atoms are usually disordered. Its gap and band edges may differ from a random one's by a few tenths of an eV.", "In real Pr₂O₃, 4f levels can lie inside this gap, which may then be narrower by over 1 eV, with a higher valence edge, and neither code has them.", "Nothing tests how far the two crystals would react in time, or whether this interface could be grown. Other faces, endings or oxygen contents can give very different values."], "caution": "Some of these results are doubtful; see the notes after them.", "substrate": {"formula": "ScAlN2", "space_group": "Pmc2_1", "lattice_lengths_A": [3.322, 5.916, 4.934], "face": "(010)", "cells_in_the_ending": 1, "outer_planes_before_relaxing": "ScN, AlN at 1.0 Å, AlN at 2.8 Å", "on_the_relaxed_bare_face": "each element's outermost atom lies at a depth of 0.0 Å for Sc, 0.0 Å for N and 0.9 Å for Al", "hse06_gap_eV": 4.21, "r2scan_rvv10_gap_without_spin_orbit_coupling_eV": 3.37, "spin_orbit_coupling_included": false, "bare_ionisation_energy_eV": 4.51, "bare_electron_affinity_eV": 0.3}, "film": {"formula": "Pr2O3", "space_group": "P-3m1", "lattice_lengths_A": [3.882, 3.882, 6.031], "face": "(0001)", "cells_in_the_ending": 1, "outer_planes_before_relaxing": "O, Pr at 0.6 Å, O at 2.1 Å", "on_the_relaxed_bare_face": "each element's outermost atom lies at a depth of 0.0 Å for O and 0.6 Å for Pr", "note": "The lattice lengths are the unstrained crystal's, and the bare levels the strained film's.", "hse06_gap_eV": 5.2, "r2scan_rvv10_gap_without_spin_orbit_coupling_eV": 4.14, "spin_orbit_coupling_included": true, "bare_ionisation_energy_eV": 6.6, "bare_electron_affinity_eV": 1.41}, "fit": "5 cells of Pr₂O₃(0001) on 4 of ScAlN₂(010), with [1-100] along [100], in 65.6 Å² and 203 atoms; the film is strained by +1.7% and −1.2% in the plane and −0.1% along its normal", "values": {"valence_offset_eV": -1.75, "conduction_offset_eV": -0.76, "work_of_separation_J_per_m2": 1.74, "shortest_distance_across_A": 1.99, "interface_dipole_eV": 0.34, "alignment": "staggered (type II), with the lower conduction edge in Pr₂O₃ and the higher valence edge in ScAlN₂"}, "standard_errors": {}, "definitions": {"valence_offset_eV": "The film's valence edge less the substrate's.", "conduction_offset_eV": "The film's conduction edge less the substrate's.", "work_of_separation_J_per_m2": "The energy to part the interface into two relaxed slabs, with the film still strained.", "shortest_distance_across_A": "The shortest distance between an atom of the substrate and one of the film.", "interface_dipole_eV": "How far joining raises the film's levels against the substrate's, from where a common vacuum level puts them."}, "search": ["the learned potential PET-MAD, with D3's dispersion, relaxed 32 placings, and has a work of separation of 1.91 J/m² for this one", "ScAlN₂ ends, before relaxing and in one cell of its face, in ScN, AlN at 1.0 Å, AlN at 2.8 Å", "Pr₂O₃ ends, before relaxing and in one cell of its face, in O, Pr at 0.6 Å, O at 2.1 Å", "ScAlN₂'s indices are on its ordered cell's axes, and its (010) is the (10-10) face of its parent wurtzite", "the potential has no spin, and was given La in place of Pr"], "other_endings": [], "bonding": "shortest distance across 1.99 Å (O–Sc, the film's atom first); contacts within 1.17 times their covalent radii and 0.7 Å of both atoms' shortest: O–Sc 6.1 per nm² at 1.99–2.07 Å, Pr–N 6.1 per nm² at 2.61–2.88 Å, Pr–Al 4.6 per nm² at 3.18–3.73 Å", "structure": {"cell_A": [[-6.643, 0.0, 0.0], [-3.322, -9.868, 0.0], [0.0, 0.0, 53.76]], "symbols": "Sc N Al N N Al N Sc Sc N Al N N Al N Sc Sc N Al N N Al N Sc Sc N Al N N Al N Sc Sc N Al N N Al N Sc Sc N Al N N Al N Sc Sc N Al N N Al N Sc Sc N Al N N Al N Sc Sc N Al N N Al N Sc Sc N Al N N Al N Sc Sc N Al N N Al N Sc Sc N Al N N Al N Sc Sc N Al N N Al N Sc Sc N Al N N Al N Sc Sc N Al N N Al N Sc Sc N Al N N Al N Sc O Pr O Pr O O Pr O Pr O O Pr O Pr O O Pr O Pr O O Pr O Pr O O Pr O Pr O O Pr O Pr O O Pr O Pr O O Pr O Pr O O Pr O Pr O O Pr O Pr O O Pr O Pr O O Pr O Pr O O Pr O Pr O O Pr O Pr O", "substrate_atoms": 128, "positions_from_the_learned_potential_A": [[-6.65, -4.96, 6.74], [-6.65, -2.07, 6.76], [-4.99, -2.5, 7.6], [-4.99, -4.42, 7.74], [-4.99, -1.96, 9.41], [-4.99, -0.09, 9.53], [-6.65, -4.63, 10.44], [-6.65, -2.46, 10.48], [-6.64, -4.93, 12.55], [-6.64, -2.16, 12.6], [-4.98, -2.56, 13.53], [-4.98, -4.44, 13.65], [-4.98, -1.97, 15.3], [-4.98, -0.09, 15.42], [-6.64, -4.63, 16.35], [-6.64, -2.46, 16.39], [-6.64, -4.93, 18.47], [-6.64, -2.16, 18.52], [-4.98, -2.56, 19.44], [-4.98, -4.44, 19.56], [-4.98, -1.97, 21.22], [-4.98, -0.09, 21.33], [-6.64, -4.63, 22.26], [-6.64, -2.46, 22.31], [-6.65, -4.93, 24.37], [-6.65, -2.14, 24.42], [-4.99, -2.52, 25.36], [-4.99, -4.4, 25.41], [-5.0, -1.95, 27.17], [-4.99, -0.05, 27.32], [-6.59, -4.59, 28.2], [-6.68, -2.47, 28.22], [-3.33, -4.96, 6.74], [-3.33, -2.07, 6.76], [-1.67, -2.5, 7.6], [-1.67, -4.42, 7.74], [-1.67, -1.96, 9.41], [-1.67, -0.09, 9.53], [-3.33, -4.63, 10.44], [-3.33, -2.46, 10.48], [-3.32, -4.93, 12.55], [-3.32, -2.16, 12.6], [-1.66, -2.56, 13.53], [-1.66, -4.44, 13.65], [-1.66, -1.97, 15.3], [-1.66, -0.09, 15.42], [-3.32, -4.63, 16.35], [-3.32, -2.46, 16.39], [-3.32, -4.93, 18.47], [-3.32, -2.16, 18.52], [-1.66, -2.56, 19.44], [-1.66, -4.44, 19.56], [-1.66, -1.97, 21.22], [-1.66, -0.09, 21.33], [-3.32, -4.63, 22.26], [-3.32, -2.46, 22.31], [-3.31, -4.92, 24.38], [-3.33, -2.16, 24.43], [-1.66, -2.55, 25.34], [-1.65, -4.43, 25.46], [-1.68, -2.0, 27.13], [-1.66, -0.11, 27.23], [-3.36, -4.72, 28.1], [-3.35, -2.6, 28.19], [-3.33, -0.03, 6.74], [-6.65, -7.01, 6.76], [-4.99, -7.44, 7.6], [-4.99, -9.36, 7.74], [-4.99, -6.9, 9.41], [-4.99, -5.02, 9.53], [-6.65, -9.56, 10.44], [-6.65, -7.4, 10.48], [-6.64, -9.86, 12.55], [-6.64, -7.09, 12.6], [-4.98, -7.49, 13.53], [-4.98, -9.37, 13.65], [-4.98, -6.9, 15.3], [-4.98, -5.03, 15.42], [-6.64, -9.56, 16.35], [-6.64, -7.4, 16.39], [-6.64, -9.86, 18.47], [-6.64, -7.09, 18.52], [-4.98, -7.49, 19.44], [-4.98, -9.37, 19.56], [-4.98, -6.9, 21.22], [-4.98, -5.03, 21.33], [-6.64, -9.56, 22.26], [-6.64, -7.4, 22.31], [-3.33, -0.0, 24.38], [-6.65, -7.11, 24.4], [-4.99, -7.51, 25.3], [-4.99, -9.39, 25.45], [-5.01, -6.88, 27.03], [-5.02, -5.0, 27.16], [-6.58, -9.59, 28.29], [-6.62, -7.44, 28.11], [-6.65, -0.03, 6.74], [-3.33, -7.01, 6.76], [-8.31, -7.44, 7.6], [-8.31, -9.36, 7.74], [-8.31, -6.9, 9.41], [-8.31, -5.02, 9.53], [-3.33, -9.56, 10.44], [-3.33, -7.4, 10.48], [-3.32, -9.86, 12.55], [-3.32, -7.09, 12.6], [-8.3, -7.49, 13.53], [-8.3, -9.37, 13.65], [-8.3, -6.9, 15.3], [-8.3, -5.03, 15.42], [-3.32, -9.56, 16.35], [-3.32, -7.4, 16.39], [-3.32, -9.86, 18.47], [-3.32, -7.09, 18.52], [-8.3, -7.49, 19.44], [-8.3, -9.37, 19.56], [-8.3, -6.9, 21.22], [-8.3, -5.03, 21.33], [-3.32, -9.56, 22.26], [-3.32, -7.4, 22.31], [-9.95, -9.85, 24.39], [-3.31, -7.11, 24.42], [-8.29, -7.49, 25.33], [-8.29, -9.37, 25.51], [-8.26, -6.87, 27.08], [-8.26, -4.99, 27.26], [-3.38, -9.42, 28.19], [-3.32, -7.25, 28.08], [-5.03, -8.8, 47.02], [-0.63, -0.91, 46.38], [-9.42, -8.8, 44.83], [-4.95, -8.8, 43.31], [-0.55, -0.91, 42.64], [-4.94, -8.8, 40.84], [-0.55, -0.9, 40.2], [-9.38, -8.8, 38.71], [-4.93, -8.8, 37.23], [-0.54, -0.91, 36.58], [-4.86, -8.82, 34.81], [-0.42, -0.83, 34.09], [-9.1, -8.92, 32.36], [-4.79, -9.14, 30.33], [-7.06, -1.69, 30.1], [-5.03, -0.91, 47.02], [-3.95, -2.88, 46.38], [-2.77, -0.9, 44.83], [-4.95, -0.91, 43.31], [-3.88, -2.88, 42.64], [-4.94, -0.91, 40.84], [-3.87, -2.88, 40.2], [-2.74, -0.91, 38.71], [-4.93, -0.91, 37.23], [-3.86, -2.88, 36.58], [-4.88, -0.9, 34.87], [-3.97, -2.88, 34.11], [-2.68, -0.67, 32.18], [-4.93, -0.91, 30.99], [-3.73, -2.75, 30.22], [-5.03, -4.85, 47.02], [-3.95, -6.83, 46.38], [-2.77, -4.85, 44.83], [-4.95, -4.85, 43.31], [-3.88, -6.83, 42.64], [-4.94, -4.85, 40.84], [-3.87, -6.82, 40.2], [-2.74, -4.86, 38.71], [-4.93, -4.85, 37.23], [-3.86, -6.83, 36.58], [-4.94, -4.83, 34.81], [-3.95, -6.81, 34.06], [-3.09, -5.01, 32.31], [-4.88, -5.07, 30.45], [-3.51, -7.1, 30.12], [-1.7, -2.88, 47.02], [-7.27, -4.85, 46.38], [-6.1, -2.88, 44.83], [-1.63, -2.88, 43.31], [-7.2, -4.85, 42.64], [-1.62, -2.88, 40.84], [-7.19, -4.85, 40.2], [-6.06, -2.88, 38.71], [-1.61, -2.88, 37.23], [-7.18, -4.85, 36.58], [-1.62, -2.86, 34.36], [-7.12, -4.99, 34.09], [-5.78, -2.27, 32.62], [-1.69, -2.94, 31.5], [-6.94, -4.74, 31.55], [-8.35, -6.83, 47.02], [-7.27, -8.8, 46.38], [-6.1, -6.82, 44.83], [-8.28, -6.83, 43.31], [-7.2, -8.8, 42.64], [-8.27, -6.83, 40.84], [-7.19, -8.8, 40.2], [-6.06, -6.83, 38.71], [-8.26, -6.83, 37.23], [-7.18, -8.8, 36.58], [-8.34, -6.84, 34.73], [-7.1, -8.8, 34.11], [-6.13, -6.95, 33.01], [-8.16, -6.75, 31.34], [-6.31, -7.25, 30.09]], "relaxed_positions_A": [[-6.65, -4.96, 6.74], [-6.65, -2.07, 6.76], [-4.99, -2.5, 7.6], [-4.99, -4.42, 7.74], [-4.99, -1.96, 9.41], [-4.99, -0.09, 9.53], [-6.65, -4.63, 10.44], [-6.65, -2.46, 10.48], [-6.64, -4.93, 12.55], [-6.64, -2.16, 12.6], [-4.98, -2.56, 13.53], [-4.98, -4.44, 13.65], [-4.98, -1.97, 15.3], [-4.98, -0.09, 15.42], [-6.64, -4.63, 16.35], [-6.64, -2.46, 16.39], [-6.64, -4.93, 18.47], [-6.64, -2.16, 18.52], [-4.98, -2.56, 19.44], [-4.98, -4.44, 19.56], [-4.98, -1.97, 21.22], [-4.98, -0.09, 21.33], [-6.64, -4.63, 22.26], [-6.64, -2.46, 22.31], [-6.64, -4.94, 24.37], [-6.64, -2.13, 24.43], [-4.99, -2.53, 25.37], [-4.99, -4.4, 25.42], [-4.99, -1.96, 27.18], [-4.99, -0.07, 27.33], [-6.58, -4.58, 28.2], [-6.68, -2.48, 28.24], [-3.33, -4.96, 6.74], [-3.33, -2.07, 6.76], [-1.67, -2.5, 7.6], [-1.67, -4.42, 7.74], [-1.67, -1.96, 9.41], [-1.67, -0.09, 9.53], [-3.33, -4.63, 10.44], [-3.33, -2.46, 10.48], [-3.32, -4.93, 12.55], [-3.32, -2.16, 12.6], [-1.66, -2.56, 13.53], [-1.66, -4.44, 13.65], [-1.66, -1.97, 15.3], [-1.66, -0.09, 15.42], [-3.32, -4.63, 16.35], [-3.32, -2.46, 16.39], [-3.32, -4.93, 18.47], [-3.32, -2.16, 18.52], [-1.66, -2.56, 19.44], [-1.66, -4.44, 19.56], [-1.66, -1.97, 21.22], [-1.66, -0.09, 21.33], [-3.32, -4.63, 22.26], [-3.32, -2.46, 22.31], [-3.31, -4.93, 24.38], [-3.32, -2.15, 24.43], [-1.65, -2.56, 25.35], [-1.65, -4.44, 25.46], [-1.67, -2.02, 27.14], [-1.64, -0.13, 27.25], [-3.36, -4.72, 28.11], [-3.35, -2.62, 28.22], [-3.33, -0.03, 6.74], [-6.65, -7.01, 6.76], [-4.99, -7.44, 7.6], [-4.99, -9.36, 7.74], [-4.99, -6.9, 9.41], [-4.99, -5.02, 9.53], [-6.65, -9.56, 10.44], [-6.65, -7.4, 10.48], [-6.64, -9.86, 12.55], [-6.64, -7.09, 12.6], [-4.98, -7.49, 13.53], [-4.98, -9.37, 13.65], [-4.98, -6.9, 15.3], [-4.98, -5.03, 15.42], [-6.64, -9.56, 16.35], [-6.64, -7.4, 16.39], [-6.64, -9.86, 18.47], [-6.64, -7.09, 18.52], [-4.98, -7.49, 19.44], [-4.98, -9.37, 19.56], [-4.98, -6.9, 21.22], [-4.98, -5.03, 21.33], [-6.64, -9.56, 22.26], [-6.64, -7.4, 22.31], [-3.32, -0.0, 24.39], [-6.64, -7.11, 24.41], [-4.98, -7.52, 25.31], [-4.98, -9.4, 25.47], [-5.0, -6.89, 27.05], [-5.01, -5.01, 27.18], [-6.57, -9.6, 28.32], [-6.62, -7.44, 28.11], [-6.65, -0.03, 6.74], [-3.33, -7.01, 6.76], [-8.31, -7.44, 7.6], [-8.31, -9.36, 7.74], [-8.31, -6.9, 9.41], [-8.31, -5.02, 9.53], [-3.33, -9.56, 10.44], [-3.33, -7.4, 10.48], [-3.32, -9.86, 12.55], [-3.32, -7.09, 12.6], [-8.3, -7.49, 13.53], [-8.3, -9.37, 13.65], [-8.3, -6.9, 15.3], [-8.3, -5.03, 15.42], [-3.32, -9.56, 16.35], [-3.32, -7.4, 16.39], [-3.32, -9.86, 18.47], [-3.32, -7.09, 18.52], [-8.3, -7.49, 19.44], [-8.3, -9.37, 19.56], [-8.3, -6.9, 21.22], [-8.3, -5.03, 21.33], [-3.32, -9.56, 22.26], [-3.32, -7.4, 22.31], [-9.95, -9.86, 24.39], [-3.31, -7.11, 24.42], [-8.29, -7.5, 25.34], [-8.29, -9.38, 25.52], [-8.26, -6.87, 27.09], [-8.26, -4.99, 27.27], [-3.35, -9.43, 28.2], [-3.31, -7.26, 28.11], [-5.03, -8.79, 46.94], [-0.63, -0.89, 46.29], [-9.42, -8.78, 44.74], [-4.95, -8.79, 43.23], [-0.55, -0.89, 42.55], [-4.94, -8.79, 40.76], [-0.55, -0.89, 40.11], [-9.38, -8.79, 38.63], [-4.93, -8.79, 37.14], [-0.54, -0.89, 36.5], [-4.86, -8.81, 34.77], [-0.4, -0.81, 34.05], [-9.07, -8.91, 32.39], [-4.86, -9.15, 30.31], [-7.1, -1.65, 30.1], [-5.03, -0.89, 46.94], [-3.95, -2.87, 46.29], [-2.77, -0.89, 44.74], [-4.95, -0.89, 43.23], [-3.88, -2.87, 42.55], [-4.94, -0.89, 40.76], [-3.87, -2.86, 40.11], [-2.74, -0.9, 38.63], [-4.93, -0.89, 37.14], [-3.86, -2.87, 36.5], [-4.87, -0.89, 34.82], [-3.98, -2.88, 34.06], [-2.68, -0.62, 32.18], [-4.95, -0.9, 30.97], [-3.76, -2.76, 30.24], [-5.03, -4.84, 46.94], [-3.95, -6.81, 46.29], [-2.77, -4.84, 44.74], [-4.95, -4.84, 43.23], [-3.88, -6.81, 42.55], [-4.94, -4.84, 40.76], [-3.87, -6.81, 40.11], [-2.74, -4.84, 38.63], [-4.93, -4.84, 37.14], [-3.86, -6.81, 36.5], [-4.94, -4.82, 34.78], [-3.96, -6.8, 34.02], [-3.14, -5.0, 32.31], [-4.9, -5.1, 30.48], [-3.55, -7.11, 30.16], [-1.7, -2.87, 46.94], [-7.27, -4.84, 46.29], [-6.1, -2.86, 44.74], [-1.63, -2.87, 43.23], [-7.2, -4.84, 42.55], [-1.62, -2.87, 40.76], [-7.19, -4.84, 40.11], [-6.06, -2.87, 38.63], [-1.61, -2.87, 37.14], [-7.18, -4.84, 36.5], [-1.63, -2.85, 34.22], [-7.1, -4.98, 34.03], [-5.78, -2.27, 32.59], [-1.71, -2.91, 31.51], [-6.98, -4.72, 31.58], [-8.35, -6.81, 46.94], [-7.27, -8.79, 46.29], [-6.1, -6.81, 44.74], [-8.28, -6.81, 43.23], [-7.2, -8.79, 42.55], [-8.27, -6.81, 40.76], [-7.19, -8.78, 40.11], [-6.06, -6.82, 38.63], [-8.26, -6.81, 37.14], [-7.18, -8.79, 36.5], [-8.32, -6.82, 34.66], [-7.09, -8.79, 34.06], [-6.1, -6.95, 32.94], [-8.19, -6.74, 31.36], [-6.37, -7.24, 30.07]], "largest_force_eV_per_A": 0.029}, "notes_on_the_results": {"warnings": ["The joined cell has rearranged, moving an atom of O in Pr₂O₃ by 1.8 Å, and another search could end elsewhere."]}, "run_times": ["structure search with the learned potential PET-MAD and D3 (203 atoms): 378 s on 16 vCPUs (AMD EPYC).", "r²SCAN+rVV10 potentials and edges of a bulk crystal in our DFT code, 2 runs (5 to 8 atoms): 4 to 10 s each on 16 vCPUs (AMD EPYC, Intel Xeon).", "HSE06 band edges of a bulk crystal in our DFT code (8 atoms): 5 s on 16 vCPUs (AMD EPYC).", "HSE06 band edges of a bulk crystal in our DFT code (5 atoms): 28 s on 16 vCPUs (Intel Xeon).", "r²SCAN+rVV10 relaxation of a slab in our DFT code, 3 runs (75 to 203 atoms): 139 to 702 s each on 16 vCPUs (Intel Xeon).", "r²SCAN+rVV10 single point of a slab in our DFT code, 3 runs (75 to 203 atoms): 59 to 341 s each on 16 vCPUs (Intel Xeon)."]}